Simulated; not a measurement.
{"material": "R3m GeTe(11-20) on Pbca PdSe₂(001)", "family": "junctions of semiconductors and insulators", "design": {"substrate": "PdSe2", "film": "GeTe", "fit": 1}, "method": "One abrupt interface between two stoichiometric slabs in vacuum, at 0 K, with the film strained to the substrate. Indices are on the axes of each space group's standard setting. Each crystal was relaxed beforehand in r²SCAN+rVV10 in VASP. The learned potential PET-MAD ranked its faces and endings, and with D3 chose the arrangement, and but for magnetic metals and some other magnets set the film's thinning and inner displacements and each slab's far face, which DFT holds as they are. r²SCAN+rVV10 in our DFT code (PAW, 480 eV, dipole correction) relaxed up to 6 Å on each side of the interface, and the same atoms of each slab alone, for up to three pairs of endings. The values are those of the pair with the highest work of separation less the cost of its two cuts, which is the potential's less what the bare slabs gain in DFT. Band edges are those of the unstrained bulk crystals in HSE06, plus any spin–orbit shift, lined up by the atoms' potentials in each slab's middle, and followed to the interface along any field there. The spin–orbit shifts of PdSe₂ and GeTe are HSE06's own, on that build. They're how far the whole zone's edges move, against the mean potential, when the coupling is turned on.", "check_against_measurements": {"summary": "The valence offsets were compared with published measurements on 103 pairs, whatever face was measured, and the conduction offsets on 40, many of them derived from measured gaps. They were 0.91 and 0.93 eV off (root mean square). Half of the valence offsets were within 0.38 eV, but 19 missed by over 1 eV, and the worst by 3.9 eV. Sorted afterwards, those with a face that is said to be made neutral by a partly filled plane, or with a warning of a field, did no better than predicting no change, and those with a gap of over 6 eV were about 1.2 eV off. The work and the dipole are unchecked. About a fifth of the library was added after this comparison: most of its magnets, ordered alloys and semimetals, every crystal of over 24 atoms, and those with Pr, Nd or a noble gas.", "properties": {"valence offset": {"bar": "missed, with a mean error in a change of 0.92 eV, against a bar of 0.35 and 1.76 for predicting no change", "least_change_taken_as_resolved": "0.95 eV"}, "conduction offset": {"bar": "missed, with a mean error in a change of 0.70 eV, against a bar of 0.35 and 1.42 for predicting no change", "least_change_taken_as_resolved": "0.95 eV"}}}, "known_limit": "Our DFT code often warns that a k-mesh, which is shifted off Γ, lacks the crystal's symmetry. For 107 bulk crystals with that warning, the HSE06 gaps were within 0.1 eV of VASP's. Its effect on the slabs is untested.", "warnings": ["Nothing tests how far the two crystals would react in time, or whether this interface could be grown. Other faces, endings or oxygen contents can give very different values."], "caution": "Some of these results are doubtful; see the notes after them.", "substrate": {"formula": "PdSe2", "space_group": "Pbca", "lattice_lengths_A": [5.777, 5.901, 7.745], "face": "(001)", "cells_in_the_ending": 1, "outer_planes_before_relaxing": "Se₂, Pd₂ at 0.7 Å, Se₂ at 1.4 Å", "on_the_relaxed_bare_face": "each element's outermost atom lies at a depth of 0.0 Å for Se and 0.8 Å for Pd", "hse06_gap_eV": 0.6, "r2scan_rvv10_gap_without_spin_orbit_coupling_eV": 0.07, "spin_orbit_coupling_included": true, "bare_ionisation_energy_eV": 5.09, "bare_electron_affinity_eV": 4.49}, "film": {"formula": "GeTe", "space_group": "R3m", "lattice_lengths_A": [4.177, 4.177, 10.751], "face": "(11-20)", "cells_in_the_ending": 1, "outer_planes_before_relaxing": "GeTe, GeTe at 2.1 Å", "on_the_relaxed_bare_face": "each element's outermost atom lies at a depth of 0.0 Å for Te and 0.3 Å for Ge", "note": "The lattice lengths are the unstrained crystal's, and the bare levels the strained film's.", "hse06_gap_eV": 0.6, "r2scan_rvv10_gap_without_spin_orbit_coupling_eV": 0.55, "spin_orbit_coupling_included": true, "bare_ionisation_energy_eV": 4.63, "bare_electron_affinity_eV": 4.03}, "fit": "4 cells of GeTe(11-20) on 3 of PdSe₂(001), with [2-201] along [010], in 102.3 Å² and 196 atoms; the film is strained by +1.9% and −3.2% in the plane and −0.5% along its normal", "values": {"valence_offset_eV": 0.33, "conduction_offset_eV": 0.33, "work_of_separation_J_per_m2": 0.34, "shortest_distance_across_A": 3.03, "interface_dipole_eV": -0.13, "alignment": "staggered (type II), with the lower conduction edge in PdSe₂ and the higher valence edge in GeTe"}, "standard_errors": {}, "definitions": {"valence_offset_eV": "The film's valence edge less the substrate's.", "conduction_offset_eV": "The film's conduction edge less the substrate's.", "work_of_separation_J_per_m2": "The energy to part the interface into two relaxed slabs, with the film still strained.", "shortest_distance_across_A": "The shortest distance between an atom of the substrate and one of the film.", "interface_dipole_eV": "How far joining raises the film's levels against the substrate's, from where a common vacuum level puts them."}, "search": ["the learned potential PET-MAD, with D3's dispersion, relaxed 32 placings, and has a work of separation of 0.36 J/m² for this one", "PdSe₂ ends, before relaxing and in one cell of its face, in Se₂, Pd₂ at 0.7 Å, Se₂ at 1.4 Å", "GeTe ends, before relaxing and in one cell of its face, in GeTe, GeTe at 2.1 Å"], "other_endings": [], "bonding": "shortest distance across 3.03 Å (Ge–Se, the film's atom first); contacts within 1.17 times their covalent radii and 0.7 Å of both atoms' shortest: none", "structure": {"cell_A": [[0.0, 5.901, 0.0], [-17.33, 0.0, 0.0], [0.0, 0.0, 57.6]], "symbols": "Se Se Pd Pd Se Se Se Se Pd Pd Se Se Se Se Pd Pd Se Se Se Se Pd Pd Se Se Se Se Pd Pd Se Se Se Se Pd Pd Se Se Se Se Pd Pd Se Se Se Se Pd Pd Se Se Se Se Pd Pd Se Se Se Se Pd Pd Se Se Se Se Pd Pd Se Se Se Se Pd Pd Se Se Se Se Pd Pd Se Se Se Se Pd Pd Se Se Se Se Pd Pd Se Se Se Se Pd Pd Se Se Se Se Pd Pd Se Se Se Se Pd Pd Se Se Ge Te Ge Te Ge Te Ge Te Ge Te Ge Te Ge Te Ge Te Ge Te Ge Te Ge Te Ge Te Ge Te Ge Te Ge Te Ge Te Ge Te Ge Te Ge Te Ge Te Ge Te Ge Te Ge Te Ge Te Ge Te Ge Te Ge Te Ge Te Ge Te Ge Te Ge Te Ge Te Ge Te Ge Te Ge Te Ge Te Ge Te Ge Te Ge Te Ge Te Ge Te Ge Te Ge Te Ge Te", "substrate_atoms": 108, "positions_from_the_learned_potential_A": [[-6.41, 5.23, 6.67], [-8.03, 2.28, 6.66], [-8.64, 0.04, 7.45], [-11.58, 2.99, 7.45], [-10.91, 0.72, 8.11], [-9.3, 3.67, 8.11], [-8.02, 0.69, 10.48], [-6.42, 3.64, 10.48], [-11.55, 0.0, 11.18], [-8.67, 2.95, 11.18], [-9.31, 5.2, 11.9], [-10.91, 2.25, 11.9], [-6.42, 5.2, 14.33], [-8.02, 2.25, 14.33], [-8.67, 0.0, 15.05], [-11.55, 2.95, 15.05], [-10.91, 0.7, 15.78], [-9.31, 3.65, 15.78], [-8.02, 0.7, 18.2], [-6.42, 3.65, 18.2], [-11.55, 0.0, 18.93], [-8.67, 2.95, 18.93], [-9.31, 5.2, 19.65], [-10.91, 2.25, 19.65], [-6.42, 5.2, 22.08], [-8.02, 2.25, 22.08], [-8.67, 0.0, 22.8], [-11.55, 2.95, 22.8], [-10.9, 0.69, 23.5], [-9.3, 3.64, 23.51], [-8.03, 0.69, 26.06], [-6.46, 3.65, 26.03], [-11.55, 5.9, 26.53], [-8.71, 2.95, 26.71], [-9.38, 5.18, 27.45], [-11.0, 2.27, 27.25], [-0.63, 5.23, 6.67], [-2.25, 2.28, 6.66], [-2.86, 0.04, 7.45], [-5.8, 2.99, 7.45], [-5.13, 0.72, 8.11], [-3.52, 3.67, 8.11], [-2.25, 0.69, 10.48], [-0.64, 3.64, 10.48], [-5.78, 0.0, 11.18], [-2.89, 2.95, 11.18], [-3.53, 5.2, 11.9], [-5.13, 2.25, 11.9], [-0.65, 5.2, 14.33], [-2.24, 2.25, 14.33], [-2.89, 0.0, 15.05], [-5.78, 2.95, 15.05], [-5.13, 0.7, 15.78], [-3.53, 3.65, 15.78], [-2.24, 0.7, 18.2], [-0.65, 3.65, 18.2], [-5.78, 0.0, 18.93], [-2.89, 2.95, 18.93], [-3.53, 5.2, 19.65], [-5.13, 2.25, 19.65], [-0.65, 5.2, 22.08], [-2.24, 2.25, 22.08], [-2.89, 0.0, 22.8], [-5.78, 2.95, 22.8], [-5.14, 0.69, 23.52], [-3.54, 3.65, 23.51], [-2.23, 0.67, 25.95], [-0.63, 3.63, 25.85], [-5.78, 5.9, 26.75], [-2.87, 2.93, 26.58], [-3.53, 5.14, 27.37], [-5.07, 2.26, 27.36], [-12.19, 5.23, 6.67], [-13.8, 2.28, 6.66], [-14.41, 0.04, 7.45], [-0.02, 2.99, 7.45], [-16.69, 0.72, 8.11], [-15.08, 3.67, 8.11], [-13.8, 0.69, 10.48], [-12.2, 3.64, 10.48], [0.0, 0.0, 11.18], [-14.44, 2.95, 11.18], [-15.09, 5.2, 11.9], [-16.68, 2.25, 11.9], [-12.2, 5.2, 14.33], [-13.8, 2.25, 14.33], [-14.44, 0.0, 15.05], [0.0, 2.95, 15.05], [-16.68, 0.7, 15.78], [-15.09, 3.65, 15.78], [-13.8, 0.7, 18.2], [-12.2, 3.65, 18.2], [0.0, 0.0, 18.93], [-14.44, 2.95, 18.93], [-15.09, 5.2, 19.65], [-16.68, 2.25, 19.65], [-12.2, 5.2, 22.08], [-13.8, 2.25, 22.08], [-14.44, 0.0, 22.8], [0.0, 2.95, 22.8], [-16.69, 0.69, 23.5], [-15.09, 3.64, 23.49], [-13.79, 0.68, 25.8], [-12.2, 3.66, 25.73], [-17.3, 5.89, 26.58], [-14.45, 2.94, 26.45], [-15.06, 5.16, 27.24], [-16.66, 2.25, 27.29], [-6.57, 4.8, 50.62], [-6.56, 1.58, 50.94], [-4.49, 1.73, 49.07], [-4.37, 4.56, 48.82], [-6.75, 4.81, 46.6], [-6.58, 1.62, 46.7], [-4.66, 1.77, 44.65], [-4.43, 4.57, 44.65], [-6.82, 4.72, 42.58], [-6.59, 1.62, 42.57], [-4.66, 1.77, 40.5], [-4.43, 4.57, 40.5], [-6.82, 4.72, 38.42], [-6.59, 1.62, 38.42], [-4.66, 1.77, 36.34], [-4.43, 4.57, 36.34], [-6.76, 4.81, 34.36], [-6.57, 1.63, 34.33], [-4.53, 1.84, 31.86], [-4.43, 4.66, 31.9], [-6.69, 4.9, 30.11], [-6.79, 1.68, 30.18], [-10.91, 4.8, 50.62], [-10.9, 1.58, 50.94], [-8.82, 1.73, 49.07], [-8.7, 4.56, 48.82], [-11.08, 4.81, 46.6], [-10.91, 1.62, 46.7], [-8.99, 1.77, 44.65], [-8.76, 4.57, 44.65], [-11.16, 4.72, 42.58], [-10.92, 1.62, 42.57], [-8.99, 1.77, 40.5], [-8.76, 4.57, 40.5], [-11.16, 4.72, 38.42], [-10.92, 1.62, 38.42], [-8.99, 1.77, 36.34], [-8.76, 4.57, 36.34], [-11.11, 4.78, 34.36], [-10.96, 1.62, 34.38], [-8.81, 1.74, 32.14], [-8.71, 4.56, 32.11], [-10.91, 4.84, 30.27], [-10.89, 1.6, 30.36], [-15.24, 4.8, 50.62], [-15.23, 1.58, 50.94], [-13.15, 1.73, 49.07], [-13.03, 4.56, 48.82], [-15.42, 4.81, 46.6], [-15.24, 1.62, 46.7], [-13.32, 1.77, 44.65], [-13.09, 4.57, 44.65], [-15.49, 4.72, 42.58], [-15.26, 1.62, 42.57], [-13.32, 1.77, 40.5], [-13.09, 4.57, 40.5], [-15.49, 4.72, 38.42], [-15.26, 1.62, 38.42], [-13.32, 1.77, 36.34], [-13.09, 4.57, 36.34], [-15.48, 4.77, 34.28], [-15.27, 1.63, 34.34], [-13.18, 1.75, 32.11], [-13.03, 4.57, 32.16], [-15.23, 4.9, 30.28], [-15.16, 1.68, 30.19], [-2.24, 4.8, 50.62], [-2.23, 1.58, 50.94], [-0.15, 1.73, 49.07], [-0.03, 4.56, 48.82], [-2.42, 4.81, 46.6], [-2.25, 1.62, 46.7], [-0.33, 1.77, 44.65], [-0.09, 4.57, 44.65], [-2.49, 4.72, 42.58], [-2.26, 1.62, 42.57], [-0.33, 1.77, 40.5], [-0.09, 4.57, 40.5], [-2.49, 4.72, 38.42], [-2.26, 1.62, 38.42], [-0.33, 1.77, 36.34], [-0.09, 4.57, 36.34], [-2.46, 4.85, 34.27], [-2.27, 1.65, 34.29], [-0.18, 1.82, 31.95], [-0.04, 4.64, 32.12], [-2.32, 5.01, 30.0], [-2.23, 1.78, 30.03]], "relaxed_positions_A": [[-6.41, 5.23, 6.67], [-8.03, 2.28, 6.66], [-8.64, 0.04, 7.45], [-11.58, 2.99, 7.45], [-10.91, 0.72, 8.11], [-9.3, 3.67, 8.11], [-8.02, 0.69, 10.48], [-6.42, 3.64, 10.48], [-11.55, 0.0, 11.18], [-8.67, 2.95, 11.18], [-9.31, 5.2, 11.9], [-10.91, 2.25, 11.9], [-6.42, 5.2, 14.33], [-8.02, 2.25, 14.33], [-8.67, 0.0, 15.05], [-11.55, 2.95, 15.05], [-10.91, 0.7, 15.78], [-9.31, 3.65, 15.78], [-8.02, 0.7, 18.2], [-6.42, 3.65, 18.2], [-11.55, 0.0, 18.93], [-8.67, 2.95, 18.93], [-9.31, 5.2, 19.65], [-10.91, 2.25, 19.65], [-6.42, 5.2, 22.08], [-8.02, 2.25, 22.08], [-8.67, 0.0, 22.8], [-11.55, 2.95, 22.8], [-10.9, 0.7, 23.51], [-9.3, 3.65, 23.52], [-8.04, 0.71, 26.04], [-6.47, 3.68, 25.98], [-11.56, 5.94, 26.53], [-8.71, 2.97, 26.7], [-9.38, 5.19, 27.45], [-11.01, 2.31, 27.29], [-0.63, 5.23, 6.67], [-2.25, 2.28, 6.66], [-2.86, 0.04, 7.45], [-5.8, 2.99, 7.45], [-5.13, 0.72, 8.11], [-3.52, 3.67, 8.11], [-2.25, 0.69, 10.48], [-0.64, 3.64, 10.48], [-5.78, 0.0, 11.18], [-2.89, 2.95, 11.18], [-3.53, 5.2, 11.9], [-5.13, 2.25, 11.9], [-0.65, 5.2, 14.33], [-2.24, 2.25, 14.33], [-2.89, 0.0, 15.05], [-5.78, 2.95, 15.05], [-5.13, 0.7, 15.78], [-3.53, 3.65, 15.78], [-2.24, 0.7, 18.2], [-0.65, 3.65, 18.2], [-5.78, 0.0, 18.93], [-2.89, 2.95, 18.93], [-3.53, 5.2, 19.65], [-5.13, 2.25, 19.65], [-0.65, 5.2, 22.08], [-2.24, 2.25, 22.08], [-2.89, 0.0, 22.8], [-5.78, 2.95, 22.8], [-5.14, 0.7, 23.52], [-3.54, 3.65, 23.52], [-2.22, 0.71, 25.92], [-0.62, 3.68, 25.87], [-5.78, 5.92, 26.68], [-2.88, 2.97, 26.53], [-3.53, 5.18, 27.34], [-5.07, 2.28, 27.33], [-12.19, 5.23, 6.67], [-13.8, 2.28, 6.66], [-14.41, 0.04, 7.45], [-0.02, 2.99, 7.45], [-16.69, 0.72, 8.11], [-15.08, 3.67, 8.11], [-13.8, 0.69, 10.48], [-12.2, 3.64, 10.48], [0.0, 0.0, 11.18], [-14.44, 2.95, 11.18], [-15.09, 5.2, 11.9], [-16.68, 2.25, 11.9], [-12.2, 5.2, 14.33], [-13.8, 2.25, 14.33], [-14.44, 0.0, 15.05], [0.0, 2.95, 15.05], [-16.68, 0.7, 15.78], [-15.09, 3.65, 15.78], [-13.8, 0.7, 18.2], [-12.2, 3.65, 18.2], [0.0, 0.0, 18.93], [-14.44, 2.95, 18.93], [-15.09, 5.2, 19.65], [-16.68, 2.25, 19.65], [-12.2, 5.2, 22.08], [-13.8, 2.25, 22.08], [-14.44, 0.0, 22.8], [0.0, 2.95, 22.8], [-16.69, 0.7, 23.51], [-15.09, 3.65, 23.51], [-13.8, 0.72, 25.82], [-12.22, 3.71, 25.73], [-17.3, 5.93, 26.62], [-14.45, 2.97, 26.49], [-15.05, 5.19, 27.3], [-16.66, 2.29, 27.35], [-6.6, 4.79, 50.62], [-6.59, 1.57, 50.94], [-4.52, 1.71, 49.07], [-4.4, 4.55, 48.82], [-6.78, 4.79, 46.61], [-6.61, 1.61, 46.7], [-4.69, 1.75, 44.66], [-4.46, 4.55, 44.66], [-6.86, 4.7, 42.58], [-6.62, 1.6, 42.58], [-4.69, 1.75, 40.5], [-4.46, 4.55, 40.5], [-6.86, 4.7, 38.42], [-6.62, 1.6, 38.42], [-4.69, 1.75, 36.35], [-4.46, 4.55, 36.35], [-6.77, 4.79, 34.39], [-6.58, 1.6, 34.29], [-4.52, 1.79, 31.91], [-4.39, 4.62, 32.0], [-6.63, 4.86, 30.2], [-6.74, 1.62, 30.18], [-10.94, 4.79, 50.62], [-10.93, 1.57, 50.94], [-8.85, 1.71, 49.07], [-8.73, 4.55, 48.82], [-11.11, 4.79, 46.61], [-10.94, 1.61, 46.7], [-9.02, 1.75, 44.66], [-8.79, 4.55, 44.66], [-11.19, 4.7, 42.58], [-10.96, 1.6, 42.58], [-9.02, 1.75, 40.5], [-8.79, 4.55, 40.5], [-11.19, 4.7, 38.42], [-10.96, 1.6, 38.42], [-9.02, 1.75, 36.35], [-8.79, 4.55, 36.35], [-11.12, 4.78, 34.39], [-10.95, 1.6, 34.34], [-8.79, 1.72, 32.14], [-8.7, 4.54, 32.12], [-10.89, 4.82, 30.29], [-10.87, 1.57, 30.34], [-15.27, 4.79, 50.62], [-15.26, 1.57, 50.94], [-13.18, 1.71, 49.07], [-13.06, 4.55, 48.82], [-15.45, 4.79, 46.61], [-15.28, 1.61, 46.7], [-13.35, 1.75, 44.66], [-13.12, 4.55, 44.66], [-15.52, 4.7, 42.58], [-15.29, 1.6, 42.58], [-13.35, 1.75, 40.5], [-13.12, 4.55, 40.5], [-15.52, 4.7, 38.42], [-15.29, 1.6, 38.42], [-13.35, 1.75, 36.35], [-13.12, 4.55, 36.35], [-15.49, 4.78, 34.34], [-15.28, 1.62, 34.31], [-13.18, 1.73, 32.13], [-13.04, 4.55, 32.14], [-15.26, 4.88, 30.31], [-15.16, 1.64, 30.21], [-2.27, 4.79, 50.62], [-2.26, 1.57, 50.94], [-0.19, 1.71, 49.07], [-0.07, 4.55, 48.82], [-2.45, 4.79, 46.61], [-2.28, 1.61, 46.7], [-0.36, 1.75, 44.66], [-0.12, 4.55, 44.66], [-2.52, 4.7, 42.58], [-2.29, 1.6, 42.58], [-0.36, 1.75, 40.5], [-0.12, 4.55, 40.5], [-2.52, 4.7, 38.42], [-2.29, 1.6, 38.42], [-0.36, 1.75, 36.35], [-0.12, 4.55, 36.35], [-2.46, 4.81, 34.34], [-2.28, 1.62, 34.26], [-0.21, 1.79, 31.98], [-0.07, 4.62, 32.13], [-2.26, 4.95, 30.15], [-2.23, 1.72, 30.05]], "largest_force_eV_per_A": 0.018}, "notes_on_the_results": {"warnings": ["The comparison with measurements had no search of the whole zone, and took every spin–orbit shift from r²SCAN, so it doesn't test how the edges of PdSe₂ and GeTe are found here."]}, "run_times": ["structure search with the learned potential PET-MAD and D3 (196 atoms): 357 s on 16 vCPUs (AMD EPYC).", "r²SCAN+rVV10 potentials and edges of a bulk crystal in our DFT code, 2 runs (2 to 12 atoms): 7 to 11 s each on 16 vCPUs (AMD EPYC).", "HSE06 band edges of a bulk crystal in our DFT code, 2 runs (2 to 12 atoms): 11 to 19 s each on 16 vCPUs (AMD EPYC).", "r²SCAN+rVV10 relaxation of a slab in our DFT code, 3 runs (88 to 196 atoms): 306 to 4,562 s each on 16 vCPUs (Intel Xeon).", "r²SCAN+rVV10 single point of a slab in our DFT code, 3 runs (88 to 196 atoms): 99 to 613 s each on 16 vCPUs (Intel Xeon).", "HSE06 band edges of PdSe₂, at listed points and over the zone, in our DFT code (12 atoms): 21 s on 16 vCPUs (AMD EPYC).", "HSE06 band edges of PdSe₂ over the zone, without and with spin–orbit coupling, each started from r²SCAN, in our DFT code (12 atoms): 339 s on 16 vCPUs (Intel Xeon).", "HSE06 band edges of GeTe, at listed points and over the zone, in our DFT code (2 atoms): 11 s on 16 vCPUs (AMD EPYC).", "HSE06 band edges of GeTe over the zone, without and with spin–orbit coupling, each started from r²SCAN, in our DFT code (2 atoms): 110 s on 16 vCPUs (Intel Xeon)."]}